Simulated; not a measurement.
{"series": "Wet etching of Ge(GeH₃)(OH)₂–GeH₃ by HF", "what_changes": "the number of explicit waters", "about": "These values are gathered from the members' own records, and the series may have further members that aren't given here. A pair of members is compared in the methods that have both. The methods disagree on it if two put it in opposite orders, each by more than any stated margin, and it's otherwise too close to tell if one is within that margin. Signs are counted likewise. A percentage is null where the mean size is within the margin. Agreement between methods doesn't show that they're right.", "quantities": [{"quantity": "the free-energy barrier at 25 °C, in kJ/mol, as the largest rise from the separate reactants, their complex or an intermediate", "methods_and_checks": ["Each cluster is a free molecule, whose name gives the bond that breaks after a dash, or as atoms 1 and 2 of its SMILES, and one step's rate isn't a film's etch rate. The functionals' values are def2-TZVPD single points by PySCF 2.15.1, in SMD water unless another continuum is named, on B3LYP-D4's structures, which a learned potential proposed, and with B3LYP-D4's vibrations. Any CCSD(T) is Psi4 1.11's DLPNO, with MP2's correction to the basis limit and ωB97M-V's solvation. The separate reactants are the cluster alone, and the etchant with its waters, each at 1 mol/L but for water, which is pure. Every method's barrier is along the path whose top is the lowest found by ωB97M-V, though it may start from a minimum beside that path, and every method's highest free energy is on that same path, which needn't be the lowest by the other methods. These calculations missed their check against measurements. ωB97M-V's barriers are 13 kJ/mol (17%) off on average for molecules in water, and order 49 of 53 clearly different pairs rightly, but its differences are about as far off as the measured ones are large. Against films' etch rates it's 27 kJ/mol (30%) off for Si, Ge and their compounds, and 44 (54%) too low for metals' oxides. It orders only 24 of 35 clear pairs of films rightly, and wrongly makes nitride faster than silica in dilute HF, and Ge slower than Si in H₂O₂."], "members": [{"member": "no further water molecules", "note": "Direct.", "ωB97M-V": 179.4, "PBE0-D3(BJ)": 177.8, "r²SCAN-D4": 160.7, "LC-ωPBE-D3(BJ)": 183.9, "ωB97M-V in C-PCM": 185.8}, {"member": "1 further water molecule", "note": "Direct.", "ωB97M-V": 176.7, "PBE0-D3(BJ)": 177.3, "r²SCAN-D4": 166.6, "LC-ωPBE-D3(BJ)": 197.9, "ωB97M-V in C-PCM": 192.3}, {"member": "2 further water molecules", "note": "Direct.", "ωB97M-V": 137.7, "PBE0-D3(BJ)": 139.3, "r²SCAN-D4": 127.1, "LC-ωPBE-D3(BJ)": 157.1, "ωB97M-V in C-PCM": 149.8}, {"member": "3 further water molecules", "note": "Associative.", "ωB97M-V": 130.4, "PBE0-D3(BJ)": 127.1, "r²SCAN-D4": 120.7, "LC-ωPBE-D3(BJ)": 145.7, "ωB97M-V in C-PCM": 132.9}, {"member": "4 further water molecules", "note": "Associative. Its record lists a doubt.", "ωB97M-V": 129.5, "PBE0-D3(BJ)": 129.4, "r²SCAN-D4": 121.4, "LC-ωPBE-D3(BJ)": 150.2, "ωB97M-V in C-PCM": 139.3}, {"member": "6 further water molecules", "note": "Associative.", "ωB97M-V": 125.0, "PBE0-D3(BJ)": 126.2, "r²SCAN-D4": 118.2, "LC-ωPBE-D3(BJ)": 147.0, "ωB97M-V in C-PCM": 130.8}], "agreement": {"margin": 4.0, "all methods": {"on_each_member's_sign": {"agree": 6, "disagree": 0}, "on_each_pair's_order": {"agree": 11, "disagree": 0, "too_close_to_tell": 4}}, "PBE0-D3(BJ) against ωB97M-V": {"on_each_member's_sign": {"agree": 6, "disagree": 0}, "on_each_pair's_order": {"agree": 11, "disagree": 0, "too_close_to_tell": 4}, "mean_difference": -0.267, "mean_absolute_difference_as_percent_of_the_mean_size": 1.0, "mean_absolute_difference_in_changes_between_members_as_percent_of_their_mean_size": 8.0}, "r²SCAN-D4 against ωB97M-V": {"on_each_member's_sign": {"agree": 6, "disagree": 0}, "on_each_pair's_order": {"agree": 11, "disagree": 0, "too_close_to_tell": 4}, "mean_difference": -10.7, "mean_absolute_difference_as_percent_of_the_mean_size": 7.3, "mean_absolute_difference_in_changes_between_members_as_percent_of_their_mean_size": 16.0}, "LC-ωPBE-D3(BJ) against ωB97M-V": {"on_each_member's_sign": {"agree": 6, "disagree": 0}, "on_each_pair's_order": {"agree": 11, "disagree": 0, "too_close_to_tell": 4}, "mean_difference": 17.2, "mean_absolute_difference_as_percent_of_the_mean_size": 11.7, "mean_absolute_difference_in_changes_between_members_as_percent_of_their_mean_size": 25.3}, "ωB97M-V in C-PCM against ωB97M-V": {"on_each_member's_sign": {"agree": 6, "disagree": 0}, "on_each_pair's_order": {"agree": 12, "disagree": 0, "too_close_to_tell": 3}, "mean_difference": 8.7, "mean_absolute_difference_as_percent_of_the_mean_size": 5.9, "mean_absolute_difference_in_changes_between_members_as_percent_of_their_mean_size": 20.9}}}, {"quantity": "the path's highest free energy above the separate reactants at 25 °C, in kJ/mol", "methods_and_checks": ["Each cluster is a free molecule, whose name gives the bond that breaks after a dash, or as atoms 1 and 2 of its SMILES, and one step's rate isn't a film's etch rate. The functionals' values are def2-TZVPD single points by PySCF 2.15.1, in SMD water unless another continuum is named, on B3LYP-D4's structures, which a learned potential proposed, and with B3LYP-D4's vibrations. Any CCSD(T) is Psi4 1.11's DLPNO, with MP2's correction to the basis limit and ωB97M-V's solvation. The separate reactants are the cluster alone, and the etchant with its waters, each at 1 mol/L but for water, which is pure. Every method's barrier is along the path whose top is the lowest found by ωB97M-V, though it may start from a minimum beside that path, and every method's highest free energy is on that same path, which needn't be the lowest by the other methods. These calculations missed their check against measurements. ωB97M-V's barriers are 13 kJ/mol (17%) off on average for molecules in water, and order 49 of 53 clearly different pairs rightly, but its differences are about as far off as the measured ones are large. Against films' etch rates it's 27 kJ/mol (30%) off for Si, Ge and their compounds, and 44 (54%) too low for metals' oxides. It orders only 24 of 35 clear pairs of films rightly, and wrongly makes nitride faster than silica in dilute HF, and Ge slower than Si in H₂O₂."], "members": [{"member": "no further water molecules", "ωB97M-V": 175.9, "PBE0-D3(BJ)": 170.4, "r²SCAN-D4": 152.7, "LC-ωPBE-D3(BJ)": 179.0, "ωB97M-V in C-PCM": 183.4}, {"member": "1 further water molecule", "ωB97M-V": 176.7, "PBE0-D3(BJ)": 177.3, "r²SCAN-D4": 166.6, "LC-ωPBE-D3(BJ)": 197.9, "ωB97M-V in C-PCM": 192.3}, {"member": "2 further water molecules", "ωB97M-V": 137.7, "PBE0-D3(BJ)": 139.3, "r²SCAN-D4": 127.1, "LC-ωPBE-D3(BJ)": 157.1, "ωB97M-V in C-PCM": 149.8}, {"member": "3 further water molecules", "ωB97M-V": 130.4, "PBE0-D3(BJ)": 127.1, "r²SCAN-D4": 120.7, "LC-ωPBE-D3(BJ)": 145.7, "ωB97M-V in C-PCM": 132.9}, {"member": "4 further water molecules", "ωB97M-V": 129.5, "PBE0-D3(BJ)": 129.4, "r²SCAN-D4": 121.4, "LC-ωPBE-D3(BJ)": 150.2, "ωB97M-V in C-PCM": 139.3}, {"member": "6 further water molecules", "ωB97M-V": 125.0, "PBE0-D3(BJ)": 126.2, "r²SCAN-D4": 118.2, "LC-ωPBE-D3(BJ)": 147.0, "ωB97M-V in C-PCM": 130.8}], "agreement": {"margin": 4.0, "all methods": {"on_each_member's_sign": {"agree": 6, "disagree": 0}, "on_each_pair's_order": {"agree": 11, "disagree": 0, "too_close_to_tell": 4}}, "PBE0-D3(BJ) against ωB97M-V": {"on_each_member's_sign": {"agree": 6, "disagree": 0}, "on_each_pair's_order": {"agree": 11, "disagree": 0, "too_close_to_tell": 4}, "mean_difference": -0.917, "mean_absolute_difference_as_percent_of_the_mean_size": 1.4, "mean_absolute_difference_in_changes_between_members_as_percent_of_their_mean_size": 12.3}, "r²SCAN-D4 against ωB97M-V": {"on_each_member's_sign": {"agree": 6, "disagree": 0}, "on_each_pair's_order": {"agree": 11, "disagree": 0, "too_close_to_tell": 4}, "mean_difference": -11.4, "mean_absolute_difference_as_percent_of_the_mean_size": 7.8, "mean_absolute_difference_in_changes_between_members_as_percent_of_their_mean_size": 22.2}, "LC-ωPBE-D3(BJ) against ωB97M-V": {"on_each_member's_sign": {"agree": 6, "disagree": 0}, "on_each_pair's_order": {"agree": 11, "disagree": 0, "too_close_to_tell": 4}, "mean_difference": 16.9, "mean_absolute_difference_as_percent_of_the_mean_size": 11.6, "mean_absolute_difference_in_changes_between_members_as_percent_of_their_mean_size": 28.0}, "ωB97M-V in C-PCM against ωB97M-V": {"on_each_member's_sign": {"agree": 6, "disagree": 0}, "on_each_pair's_order": {"agree": 12, "disagree": 0, "too_close_to_tell": 3}, "mean_difference": 8.88, "mean_absolute_difference_as_percent_of_the_mean_size": 6.1, "mean_absolute_difference_in_changes_between_members_as_percent_of_their_mean_size": 21.4}}}]}